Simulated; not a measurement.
{"formula": "Mn2Rh3Sb", "space_group": "P-3m1", "property": "magnetic ground state among collinear orders", "method": {"name": "r²SCAN", "program": "dft", "known_error": "On metals of V to Ni other than oxides and halides in our tests, it told rightly whether a magnet has a net moment or is an antiferromagnet in 82 of 96, made strong magnets' net moments 14% too large on average, and gave moments to 13 of 22 that have no magnetic order. Its competing phases and elements may have used any of our builds. Put on one zero, their energies agreed within 0.13 meV per atom in nine of ten, but about one magnetic run in fifty ended in another state."}, "notes": ["The moments are spins alone, and a site's is that within a sphere whose radius is about 0.4 of its atom's shortest bond.", "A label such as Rh1 counts that element's sites, in the structure's order.", "The values with spin–orbit coupling rest on a further run, with no atom moved and the spins started along c. All the others leave it out.", "The polarisation is averaged over about 0.1 eV.", "Moments that are too large can reverse the polarisation's sign, as they do in iron.", "In our tests r²SCAN made most magnetic metals' net moments too large, a few by over half. A weak moment can be several times too large, and even a large one may not be real.", "The magnetic orders were compared without spin–orbit coupling, which is strong on Rh, and can change which is lowest.", "r²SCAN's large moments on Mn made several metals' volumes over 5% too large in our tests."], "caution": "Some of these results are doubtful; see the notes after them.", "structure": {"cell": {"a": 4.384, "c": 5.401}, "sites": [["Mn", "2d", "1/3", "2/3", 0.156], ["Rh", "1a", 0, 0, 0], ["Rh", "2d", "1/3", "2/3", 0.6674], ["Sb", "1b", 0, 0, 0.5]], "relaxed_in": "r²SCAN", "starting_structure": "a guess, made by putting other elements into another crystal's structure, and relaxing or resizing it with learned potentials"}, "values": {"magnetic_order": "ferromagnetic", "kind_of_order_is_decided_in_this_method": true, "net_moment_μB_per_formula_unit": 10.0, "magnetisation_T": 1.3, "site_moments_μB": {"Mn": 4.0, "Rh1": 0.71, "Rh2": 0.6}, "spin_polarisation_at_fermi_level_percent": 95, "with_spin_orbit": {"sizes_of_spin_moments_μB": {"Mn": 4.0, "Rh": {"from": 0.59, "to": 0.71}}, "net_spin_moment_μB_per_formula_unit": 9.99}, "without_it_on_the_same_k_points": {"sizes_of_spin_moments_μB": {"Mn": 4.0, "Rh": {"from": 0.6, "to": 0.71}}, "net_spin_moment_μB_per_formula_unit": 10.01}, "list_of_orders": [{"order": "parallel spins", "energy_meV_per_magnetic_atom": 0}, {"order": "spins opposed in 1/6 of the Mn–Mn pairs at 3.04 Å and 1/3 at 4.50 Å", "energy_meV_per_magnetic_atom": 67}, {"order": "spins opposed in all of the Mn–Mn pairs at 3.04 Å and none at 4.50 Å", "energy_meV_per_magnetic_atom": 79}, {"order": "spins opposed in none of the Mn–Mn pairs at 3.04 Å and all at 4.50 Å", "energy_meV_per_magnetic_atom": 90}]}, "ground_state": {"method": "r²SCAN", "program": "dft", "energy_above_hull_meV_per_atom": 3}, "notes_on_the_results": {"notes": ["By their coarse meshes of k-points, the list's energies can be several meV off.", "This is the lowest state found from ten collinear starts. The list's distances and energies, per Mn, are from rougher runs with fewer k-points, on the structure relaxed from parallel spins. With the two compared states relaxed and with the full k-points, the best other state of this shape (spins opposed in all of the pairs at 3.04 Å and none at 4.50 Å) lies 65 meV per Mn higher. One opposed order ends in a cell of another shape, which differs from this one by a strain of up to 10%, and lies 18.9 meV per Mn above this state. That isn't a coupling of the spins. The list leaves out further states, from +97 up.", "The minority spin has a gap of 0.12 eV, with the Fermi level within 0.05 eV of its lower edge."]}}